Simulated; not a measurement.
{"step": "CH3NH2* → CH3NH* + H*", "face": "NbSi₂(10-12)", "method": "r²SCAN+rVV10 single points in two plane-wave PAW programs, our DFT code and VASP 6.6.1 (at 600 eV, mostly on its GW or hard potentials, with real-space projectors and from a rough start in RPBE), on a saddle and the minima on its two sides, as rev-vdW-DF2 made them from a learned potential's path. They share the slab of 87 atoms, the k-mesh and the smearing. Both values are without spin, so that they can be compared. rev-vdW-DF2 found no moment at the saddle, though r²SCAN may have a lower, magnetic state. The minima needn't be the lowest states of the reactants and products, and a star marks what is adsorbed. This tests the programs, and says nothing of the functional's own error.", "bonded": {"before": "N to 1 Si", "top": "N to 1 Si; H to 1 Si", "after": "N to 1 Si; H to 1 Nb and 1 Si"}, "top_above_the_minimum_before_it_eV": {"our DFT code": 0.959, "VASP": 0.951, "difference": "0.008 eV, 0.8% of their mean size"}, "top_above_the_minimum_after_it_eV": {"our DFT code": 0.7, "VASP": 0.698, "difference": "0.002 eV, 0.3% of their mean size"}, "run_times": ["r²SCAN+rVV10 single point on a slab in our DFT code, with a search for lower electronic states, 3 runs (94 atoms): 157 to 243 s each on 16 vCPUs (AMD EPYC, Intel Xeon)."]}